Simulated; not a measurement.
{"series": "Wet etching of MoO₂(OH)–OMoO₂OH by H₃PO₄", "what_changes": "the number of explicit waters", "about": "These values are gathered from the members' own records, and the series may have further members that aren't given here. A pair of members is compared in the methods that have both. The methods disagree on it if two put it in opposite orders, each by more than any stated margin, and it's otherwise too close to tell if one is within that margin. Signs are counted likewise. A percentage is null where the mean size is within the margin. Agreement between methods doesn't show that they're right.", "quantities": [{"quantity": "the free-energy barrier at 25 °C, in kJ/mol, as the largest rise from the separate reactants, their complex or an intermediate", "methods_and_checks": ["Each cluster is a free molecule, whose name gives the bond that breaks after a dash, or as atoms 1 and 2 of its SMILES, and one step's rate isn't a film's etch rate. The functionals' values are def2-TZVPD single points by PySCF 2.15.1, in SMD water unless another continuum is named, on B3LYP-D4's structures, which a learned potential proposed, and with B3LYP-D4's vibrations. Any CCSD(T) is Psi4 1.11's DLPNO, with MP2's correction to the basis limit and ωB97M-V's solvation. The separate reactants are the cluster alone, and the etchant with its waters, each at 1 mol/L but for water, which is pure. Every method's barrier is along the path whose top is the lowest found by ωB97M-V, though it may start from a minimum beside that path, and every method's highest free energy is on that same path, which needn't be the lowest by the other methods. These calculations missed their check against measurements. ωB97M-V's barriers are 13 kJ/mol (17%) off on average for molecules in water, and order 49 of 53 clearly different pairs rightly, but its differences are about as far off as the measured ones are large. Against films' etch rates it's 27 kJ/mol (30%) off for Si, Ge and their compounds, and 44 (54%) too low for metals' oxides. It orders only 24 of 35 clear pairs of films rightly, and wrongly makes nitride faster than silica in dilute HF, and Ge slower than Si in H₂O₂.", "A metal starts with at most four neighbours here, fewer than it has in many solids, and so may react far more easily than its film. Its levels include its uptake of water, which is taken to be fast, so they aren't like for like with a nonmetal's. It can take up only the case's own few waters, which it shares with any second metal, so it may still have too few."], "members": [{"member": "no further water molecules", "note": "Binding first.", "ωB97M-V": 35.9, "PBE0-D3(BJ)": 33.2, "r²SCAN-D4": 35.0, "LC-ωPBE-D3(BJ)": 36.5, "ωB97M-V in C-PCM": 44.2}, {"member": "1 further water molecule", "note": "Binding first.", "ωB97M-V": 40.4, "r²SCAN-D4": 28.5, "LC-ωPBE-D3(BJ)": 35.9, "ωB97M-V in C-PCM": 48.3}, {"member": "2 further water molecules", "note": "Binding first. Its record lists a doubt.", "ωB97M-V": 34.6, "PBE0-D3(BJ)": 33.9, "r²SCAN-D4": 30.3, "LC-ωPBE-D3(BJ)": 31.3, "ωB97M-V in C-PCM": 56.2}, {"member": "3 further water molecules", "note": "Binding first.", "ωB97M-V": 35.7, "PBE0-D3(BJ)": 36.0, "r²SCAN-D4": 31.3, "LC-ωPBE-D3(BJ)": 34.7, "ωB97M-V in C-PCM": 43.4}, {"member": "4 further water molecules", "note": "Binding first.", "ωB97M-V": 45.0, "r²SCAN-D4": 40.1, "LC-ωPBE-D3(BJ)": 43.2, "ωB97M-V in C-PCM": 58.2}, {"member": "6 further water molecules", "note": "Binding first.", "ωB97M-V": 30.4, "PBE0-D3(BJ)": 36.8, "LC-ωPBE-D3(BJ)": 21.6}]}, {"quantity": "the path's highest free energy above the separate reactants at 25 °C, in kJ/mol", "methods_and_checks": ["Each cluster is a free molecule, whose name gives the bond that breaks after a dash, or as atoms 1 and 2 of its SMILES, and one step's rate isn't a film's etch rate. The functionals' values are def2-TZVPD single points by PySCF 2.15.1, in SMD water unless another continuum is named, on B3LYP-D4's structures, which a learned potential proposed, and with B3LYP-D4's vibrations. Any CCSD(T) is Psi4 1.11's DLPNO, with MP2's correction to the basis limit and ωB97M-V's solvation. The separate reactants are the cluster alone, and the etchant with its waters, each at 1 mol/L but for water, which is pure. Every method's barrier is along the path whose top is the lowest found by ωB97M-V, though it may start from a minimum beside that path, and every method's highest free energy is on that same path, which needn't be the lowest by the other methods. These calculations missed their check against measurements. ωB97M-V's barriers are 13 kJ/mol (17%) off on average for molecules in water, and order 49 of 53 clearly different pairs rightly, but its differences are about as far off as the measured ones are large. Against films' etch rates it's 27 kJ/mol (30%) off for Si, Ge and their compounds, and 44 (54%) too low for metals' oxides. It orders only 24 of 35 clear pairs of films rightly, and wrongly makes nitride faster than silica in dilute HF, and Ge slower than Si in H₂O₂.", "A metal starts with at most four neighbours here, fewer than it has in many solids, and so may react far more easily than its film. Its levels include its uptake of water, which is taken to be fast, so they aren't like for like with a nonmetal's. It can take up only the case's own few waters, which it shares with any second metal, so it may still have too few."], "members": [{"member": "no further water molecules", "ωB97M-V": 28.8, "PBE0-D3(BJ)": 24.3, "r²SCAN-D4": 25.3, "LC-ωPBE-D3(BJ)": 23.7, "ωB97M-V in C-PCM": 29.1}, {"member": "1 further water molecule", "ωB97M-V": 23.3, "PBE0-D3(BJ)": 13.5, "r²SCAN-D4": 11.2, "LC-ωPBE-D3(BJ)": 16.1, "ωB97M-V in C-PCM": 15.6}, {"member": "2 further water molecules", "ωB97M-V": 27.5, "PBE0-D3(BJ)": 33.9, "r²SCAN-D4": 17.6, "LC-ωPBE-D3(BJ)": 24.9}, {"member": "3 further water molecules", "ωB97M-V": 21.4, "PBE0-D3(BJ)": 18.4, "r²SCAN-D4": 6.5, "LC-ωPBE-D3(BJ)": 16.3, "ωB97M-V in C-PCM": 9.0}, {"member": "4 further water molecules", "ωB97M-V": 25.3, "r²SCAN-D4": 12.5, "LC-ωPBE-D3(BJ)": 18.2, "ωB97M-V in C-PCM": 18.8}, {"member": "6 further water molecules", "ωB97M-V": 14.8, "PBE0-D3(BJ)": 17.1, "LC-ωPBE-D3(BJ)": 8.6, "ωB97M-V in C-PCM": 19.9}]}]}